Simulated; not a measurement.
{"property": "ideal compressive strength", "host": "Co", "host_structure": "hcp", "load": "compression along [2 -1 -1 0]", "series": ["Ideal strengths of hcp Co", "The ideal strength of hcp crystals in compression along [2 -1 -1 0]"], "definition": "The crystal is shortened along [2 -1 -1 0], which is z, with its atoms and the other five stresses relaxed. The stress and strain along z count as positive in compression. The x axis is along [0 0 0 1]. The ideal strength is the first peak of the true stress against the engineering strain, along a path that keeps the cell's periodicity and the symmetry that the load leaves. It is an upper bound for a crystal with no defects, and real ones usually fail far below it.", "method": "PBEsol, r²SCAN and RPBE each relaxed the crystal and followed its own path, in VASP 6.6.1 (a patched build), in a cell of 2 atoms with 17,496 k-points and Methfessel–Paxton smearing of 0.16 eV. All values are from plane waves to 600 eV and the PAW dataset Co_sv_GW. Stresses were corrected for the basis's Pulay stress. An optimiser of ours relaxed whatever the load's symmetry leaves free, until what was left should change the stress by about 1% or 0.02 GPa, though a point, even the peak, can be some 6% high where the crystal is about to give way. A fall of under 2% or 0.12 GPa isn't counted as a peak. The peak is the highest calculated point, so its strain can be off by half a step, and its stress can be about 2% low. The runs had collinear spin, from a ferromagnetic start. PBEsol's path was tested near its highest stress, and further back if it was unstable there. The test took the phonons by finite displacements (Phonopy), at the 16 wavevectors of a supercell of 32 atoms with 256 k-points, and long waves in every direction from the elastic constants under that stress. It misses instabilities at other wavevectors, and any that has healed by that strain. Wavevectors are in the conventional cell's reciprocal vectors. There is no spin–orbit coupling, zero-point motion or temperature.", "known_errors": "Values of this sort haven't been checked against measurements. In a sample of cases, a finer k-mesh with less smearing moved most peaks by under 1%, but several metals' by up to 7%. Where a curve pauses, the mesh can also decide whether that pause counts as the first peak, and so change the value severalfold. Single points in a second code, our DFT code, on the same structures gave most peak stresses within 2%, and all over 1 GPa within 6%. A metal's first slope is less certain than its peak. r²SCAN overstates ferromagnetic metals' moments, so PBEsol is the main method here.", "doubts": ["r²SCAN wrongly puts hcp Co 33 meV an atom above fcc, and in it the basal planes gain about 4 meV an atom by pairing up, even with no load. Where the load's symmetry allows, its path falls into that form, so an early peak of its own is probably the functional's fault.", "Some of these results are doubtful; see the notes after them."], "peak_stress_GPa": {"PBEsol": null, "r2SCAN": 371.2, "RPBE": 250.6}, "strain_at_the_peak_percent": {"PBEsol": null, "r2SCAN": 29.0, "RPBE": 26.5}, "how_the_path_ends": {"PBEsol": "The stress hadn't clearly fallen at a strain of 30.0%, where the path was ended. Its highest was 335.3 GPa.", "r2SCAN": "The stress passes through a smooth peak.", "RPBE": "The stress falls steeply or the crystal gives way between the peak and a strain of 27.0%. It then rises again, to at least 281.9 GPa at a strain of 30.0%."}, "earlier_instability": "In PBEsol the path becomes unstable at about 11.9% strain and 66.4 GPa, which is 20% of its highest stress, by a long elastic wave that runs along about (0, 0, 1) in x, y and z and moves the atoms along (1, 0, 0). Beyond that the crystal would leave this path. It may fail there, or turn into a less symmetric form that carries more, which wasn't followed.", "unstrained_crystal": {"space_group": "P6_3/mmc (194)", "conventional_cell_to_which_the_indices_refer": {"PBEsol": {"a_ang": 2.457, "c_ang": 3.969, "gamma": 120.0}, "r2SCAN": {"a_ang": 2.469, "c_ang": 4.014, "gamma": 120.0}, "RPBE": {"a_ang": 2.516, "c_ang": 4.071, "gamma": 120.0}}, "modulus_under_this_load_from_the_elastic_constants_PBEsol_GPa": 318, "the_same_from_a_parabola_through_the_path's_first_three_points_PBEsol_GPa": 332, "structure_PBEsol": {"cell_ang": [[0.0, 0.0, 2.457], [0.0, -2.128, -1.229], [3.969, 0.0, 0.0]], "atoms_ang": ["Co 0.992 -1.419 0.000", "Co 2.977 -0.709 1.229"]}}, "path_PBEsol": {"columns": ["strain_percent", "stress_GPa", "energy_meV_per_atom", "volume_change_percent", "strain_along_x_percent", "strain_along_y_percent", "the_Co–Co_bond_that_stretches_most_ang", "moment_muB_per_cell"], "rows": ["0.0 | -0.02 | 0.0 | 0.0 | 0.0 | 0.0 | 2.44 | 3.14", "0.8 | 2.72 | 0.7 | -0.3 | 0.1 | 0.3 | 2.44 | 3.14", "2.0 | 7.14 | 4.4 | -0.9 | 0.3 | 0.8 | 2.442 | 3.14", "4.0 | 15.9 | 19.3 | -1.8 | 0.7 | 1.6 | 2.446 | 3.14", "6.0 | 26.3 | 47.2 | -2.7 | 1.1 | 2.4 | 2.45 | 3.15", "8.0 | 39.1 | 91.2 | -3.6 | 1.5 | 3.2 | 2.454 | 3.15", "10.0 | 52.3 | 153.7 | -4.3 | 2.1 | 4.2 | 2.462 | 3.17", "12.0 | 66.8 | 236.1 | -5.0 | 2.7 | 5.2 | 2.471 | 3.19", "14.0 | 81.2 | 340.2 | -5.0 | 3.6 | 6.6 | 2.493 | 3.22", "16.0 | 101.3 | 471.5 | -5.8 | 4.2 | 7.7 | 2.509 | 3.16", "18.0 | 126.8 | 637.4 | -7.0 | 4.5 | 8.5 | 2.527 | 3.04", "20.0 | 158.6 | 847.9 | -8.3 | 4.8 | 9.3 | 2.545 | 2.94", "22.0 | 195.3 | 1112.1 | -9.2 | 5.3 | 10.6 | 2.552 | 2.84", "24.0 | 232.8 | 1437.8 | -10.4 | 5.6 | 11.7 | 2.566 | 2.51", "25.0 | 241.4 | 1620.6 | -10.1 | 6.1 | 13.0 | 2.585 | 2.06", "25.5 | 245.4 | 1715.7 | -10.1 | 6.2 | 13.5 | 2.592 | 1.78", "26.0 | 243.4 | 1811.2 | -10.0 | 6.5 | 14.1 | 2.601 | 1.27", "28.0 | 279.7 | 2226.8 | -9.5 | 7.5 | 16.9 | 2.638 | 0.73", "30.0 | 335.3 | 2731.9 | -9.9 | 8.5 | 18.6 | 2.665 | 0.45"]}, "tests_of_stability_PBEsol": {"columns": ["strain_percent", "lowest_phonon", "stiffness_of_the_softest_long_wave_GPa"], "rows": ["8.0 | 4.17 THz at q = (0, 0.5, 0) | 54.1", "12.0 | 3.27 THz at q = (0.25, 0.125, 0) | -0.8", "14.0 | 1.96 THz at q = (0.5, -0.25, 0) | -41.4", "22.0 | 7.25i THz at q = (0.5, -0.25, 0) | -174.0", "30.0 | 11.73i THz at q = (0.5, -0.25, 0) | -583.2"]}, "path_r2SCAN_strain_percent_and_stress_GPa": "0.0 -0.01; 0.8 1.73; 2.0 5.34; 4.0 13.2; 6.0 21.6; 8.0 30.1; 10.0 40.0; 12.0 55.3; 14.0 75.0; 16.0 99.0; 18.0 127.0; 20.0 158.9; 22.0 197.1; 24.0 240.2; 26.0 287.3; 28.0 342.3; 29.0 371.2; 29.5 366.9; 30.0 322.7", "at_the_highest_stress_PBEsol": {"space_group": "Cmcm (63)", "stresses_xx_yy_zz_yz_xz_xy_GPa_tension_positive": [-0.74, 0.09, -335.3, 0.0, 0.0, 0.0], "bonds_in_the_cell_with_their_lengths_unstrained_and_here_ang": ["4 Co–Co: 2.44 to 2.67", "4 Co–Co: 2.46 to 2.67", "2 Co–Co: 2.44 to 2.47", "2 Co–Co: 2.46 to 1.72"], "structure": {"cell_ang": [[0.0, 0.0, 1.72], [0.0, -2.524, -0.86], [4.305, 0.0, 0.0]], "atoms_ang": ["Co 1.076 -1.920 0.000", "Co 3.229 -0.604 0.860"]}}, "notes_on_the_results": {"doubts": ["In PBEsol the structure changes abruptly, or the stress dips, just past 25.5% strain and 245.4 GPa, so its highest stress may be another form's."]}, "run_times": ["PBEsol relaxation of the crystal, in VASP (2 atoms): 621 s on 16 vCPUs (AMD EPYC).", "PBEsol relaxations along the path, in VASP, 6 runs (2 atoms): 589 to 2,301 s each on 16 vCPUs (AMD EPYC, Intel Xeon).", "PBEsol phonons and stiffness of the unstrained crystal, in VASP (36 atoms): 15,939 s on 32 vCPUs (Intel Xeon).", "PBEsol phonons and stiffness of the strained crystal, in VASP, 5 runs (32 atoms): 22,577 to 33,357 s each on 32 vCPUs (AMD EPYC, Intel Xeon).", "r²SCAN relaxation of the crystal, in VASP (2 atoms): 538 s on 16 vCPUs (AMD EPYC).", "r²SCAN relaxations along the path, in VASP, 15 runs (2 atoms): 1,239 to 13,839 s each on 16 vCPUs (AMD EPYC, Intel Xeon).", "RPBE relaxation of the crystal, in VASP (2 atoms): 219 s on 16 vCPUs (AMD EPYC).", "RPBE relaxations along the path, in VASP, 7 runs (2 atoms): 1,230 to 1,960 s each on 16 vCPUs (AMD EPYC, Intel Xeon)."]}